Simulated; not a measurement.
{"formula": "RbPb2Cl5", "space_group": "P2_1/c", "property": "formation and cohesive energy", "units": {"formation energy": "eV per atom", "cohesive energy": "eV per atom"}, "notes": ["These energies are for 0 K, without zero-point motion, and without spin–orbit coupling unless their method names it.", "A method without structure_from relaxed the crystal itself. Its time sums all of its runs on this crystal, with any search of magnetic orders. A method with structure_from starts from that ground state, whose runs its time leaves out, and so does one with relaxed_again_from, which then relaxes the crystal by its own method. Runs on elements and free atoms, which many crystals share, are mostly left out too. Machines differ, so like runs' times can differ severalfold. K-points are counted before symmetry."], "calculated": {"the local density approximation": [{"method": "LDA", "program": "our DFT code", "notes": ["Its PAW files were made for PBE, and in tests two programs' LDA formation energies typically differed by 0.01 eV per atom, and by 0.02 in oxides."], "values": {"formation energy": -1.562}, "vCPU_hours": 0.73, "longest_run": "Our DFT code, LDA single point with band energies (32 atoms, 18 k-points, bands at 59 k-points): 43 s on 16 vCPUs (Intel Xeon)"}], "GGAs": [{"method": "BLYP", "program": "our DFT code", "values": {"formation energy": -1.483}, "vCPU_hours": 0.59, "longest_run": "Our DFT code, BLYP relaxation (32 atoms, 12 k-points, 11 steps): 35 s on 16 vCPUs (Intel Xeon)"}, {"method": "PBE", "program": "VASP 6.6.1", "values": {"formation energy": -1.414}}, {"method": "PBE", "program": "our DFT code", "values": {"formation energy": -1.423}, "vCPU_hours": 0.6, "longest_run": "Our DFT code, PBE single point with band energies (32 atoms, 12 k-points, bands at 23 k-points): 56 s on 16 vCPUs (Intel Xeon)"}, {"method": "PBEsol", "program": "our DFT code", "values": {"formation energy": -1.428}, "vCPU_hours": 0.43, "longest_run": "Our DFT code, PBEsol single point with band energies (32 atoms, 12 k-points, bands at 29 k-points): 26 s on 16 vCPUs (Intel Xeon)"}, {"method": "PBEsol", "program": "VASP 6.6.1", "values": {"formation energy": -1.418}}, {"method": "revPBE", "program": "our DFT code", "values": {"formation energy": -1.375}, "vCPU_hours": 0.66, "longest_run": "Our DFT code, revPBE relaxation (32 atoms, 12 k-points, 11 steps): 49 s on 16 vCPUs (Intel Xeon)"}, {"method": "RPBE", "program": "our DFT code", "values": {"formation energy": -1.4}, "vCPU_hours": 0.65, "longest_run": "Our DFT code, RPBE single point with band energies (32 atoms, 8 k-points, bands at 51 k-points): 48 s on 16 vCPUs (Intel Xeon)"}], "GGAs with dispersion forces": [{"method": "BEEF-vdW", "program": "VASP 6.6.1", "values": {"formation energy": -1.563}}, {"method": "optB86b-vdW", "program": "VASP 6.6.1", "values": {"formation energy": -1.593}}, {"method": "optB88-vdW", "program": "VASP 6.6.1", "values": {"formation energy": -1.641}}, {"method": "PBE+D3", "program": "our DFT code", "values": {"formation energy": -1.537}, "vCPU_hours": 0.49, "longest_run": "Our DFT code, PBE+D3 single point with band energies (32 atoms, 12 k-points, bands at 58 k-points): 26 s on 16 vCPUs (Intel Xeon)"}, {"method": "rev-vdW-DF2", "program": "VASP 6.6.1", "values": {"formation energy": -1.559}}, {"method": "revPBE+D3", "program": "our DFT code", "values": {"formation energy": -1.557}, "vCPU_hours": 0.54, "longest_run": "Our DFT code, revPBE+D3 single point (32 atoms, 12 k-points, spin-polarised): 45 s on 4 vCPUs (Intel Xeon)"}, {"method": "rVV10", "program": "VASP 6.6.1", "values": {"formation energy": -1.607}}, {"method": "vdW-DF-cx", "program": "VASP 6.6.1", "values": {"formation energy": -1.536}}, {"method": "vdW-DF2", "program": "VASP 6.6.1", "values": {"formation energy": -1.691}}, {"method": "vdW-DF3-opt2", "program": "VASP 6.6.1", "values": {"formation energy": -1.581}}], "meta-GGAs": [{"method": "LAK", "program": "VASP 6.6.1", "values": {"formation energy": -1.79}}, {"method": "MS2", "program": "VASP 6.6.1", "values": {"formation energy": -1.442}}, {"method": "revTPSS", "program": "VASP 6.6.1", "notes": ["In our tests this functional took one or more elements, which it isn't run on, to energies that seem too low by over 0.1 eV per atom. A compound could do the same."], "values": {"formation energy": -1.407}}, {"method": "r²SCAN", "program": "our DFT code", "values": {"formation energy": -1.637, "cohesive energy": 3.25}, "vCPU_hours": 0.8, "longest_run": "Our DFT code, r²SCAN single point with band energies (32 atoms, 12 k-points, bands at 81 k-points): 42 s on 16 vCPUs (AMD EPYC)"}, {"method": "r²SCAN", "program": "VASP 6.6.1", "values": {"formation energy": -1.63, "cohesive energy": 3.23}}, {"method": "r²SCAN+D3", "program": "our DFT code", "values": {"formation energy": -1.694}, "vCPU_hours": 0.67, "longest_run": "Our DFT code, r²SCAN+D3 single point with band energies (32 atoms, 12 k-points, bands at 10 k-points): 29 s on 16 vCPUs (Intel Xeon)"}, {"method": "r²SCAN+D4", "program": "our DFT code", "values": {"formation energy": -1.68}, "vCPU_hours": 0.84, "longest_run": "Our DFT code, r²SCAN+D4 single point with band energies (32 atoms, 12 k-points, bands at 58 k-points): 40 s on 16 vCPUs (AMD EPYC)"}, {"method": "r²SCAN+rVV10", "program": "our DFT code", "values": {"formation energy": -1.698, "cohesive energy": 3.4}, "vCPU_hours": 1.1, "longest_run": "Our DFT code, r²SCAN+rVV10 single point with band energies (32 atoms, 12 k-points, bands at 29 k-points): 68 s on 16 vCPUs (Intel Xeon)"}, {"method": "r²SCAN+rVV10, corrected for spin–orbit coupling", "program": "our DFT code", "structure_from": "r²SCAN+rVV10", "spin_orbit_shift_from": {"formation energy": "r²SCAN+rVV10+SOC in our DFT code"}, "values": {"formation energy": -1.618}, "vCPU_hours": 0.76, "longest_run": "Our DFT code, r²SCAN+rVV10+SOC single point with band energies (32 atoms, 8 k-points, bands at 16 k-points): 2.9 min on 16 vCPUs (Intel Xeon)"}, {"method": "r²SCAN, corrected for spin–orbit coupling", "program": "our DFT code", "structure_from": "r²SCAN", "spin_orbit_shift_from": {"formation energy": "r²SCAN+SOC in our DFT code"}, "values": {"formation energy": -1.556}, "vCPU_hours": 0.47, "longest_run": "Our DFT code, r²SCAN+SOC single point with band energies (32 atoms, 8 k-points, bands at 16 k-points): 1.8 min on 16 vCPUs (Intel Xeon)"}], "hybrid functionals": [{"method": "B3LYP", "program": "our DFT code", "values": {"formation energy": -1.552}, "vCPU_hours": 1.8, "longest_run": "Our DFT code, B3LYP relaxation (32 atoms, 4 k-points, 10 steps): 2.5 min on 16 vCPUs (AMD EPYC)"}, {"method": "HSE06", "program": "our DFT code", "values": {"formation energy": -1.47}, "vCPU_hours": 2.0, "longest_run": "Our DFT code, r²SCAN single point with band energies (32 atoms, 12 k-points, bands at 77 k-points): 97 s on 16 vCPUs (Intel Xeon)"}, {"method": "HSE06", "program": "VASP 6.6.1", "values": {"formation energy": -1.468}}, {"method": "HSE06+D3", "program": "our DFT code", "values": {"formation energy": -1.589}, "vCPU_hours": 2.5, "longest_run": "Our DFT code, HSE06 single point with band energies (32 atoms, 8 k-points, bands at 2 k-points): 1.9 min on 32 vCPUs (Intel Xeon)"}, {"method": "HSEsol", "program": "our DFT code", "values": {"formation energy": -1.48}, "vCPU_hours": 4.4, "longest_run": "Our DFT code, HSEsol relaxation (32 atoms, 4 k-points, 8 steps): 10 min on 16 vCPUs (AMD EPYC)"}, {"method": "PBE0", "program": "our DFT code", "values": {"formation energy": -1.486}, "vCPU_hours": 1.9, "longest_run": "Our DFT code, PBE0 single point with band energies (32 atoms, 8 k-points, bands at 2 k-points): 70 s on 32 vCPUs (AMD EPYC)"}, {"method": "r²SCAN0", "program": "our DFT code", "values": {"formation energy": -1.64}, "vCPU_hours": 2.2, "longest_run": "Our DFT code, r²SCAN0 relaxation (32 atoms, 4 k-points, 6 steps): 2.7 min on 16 vCPUs (Intel Xeon)"}, {"method": "r²SCANh", "program": "our DFT code", "values": {"formation energy": -1.638}, "vCPU_hours": 2.0, "longest_run": "Our DFT code, r²SCANh relaxation (32 atoms, 4 k-points, 5 steps): 1.9 min on 16 vCPUs (Intel Xeon)"}, {"method": "HSE06, corrected for spin–orbit coupling", "program": "our DFT code", "structure_from": "HSE06", "spin_orbit_shift_from": {"formation energy": "r²SCAN+SOC in our DFT code"}, "values": {"formation energy": -1.39}, "vCPU_hours": 1.8, "longest_run": "Our DFT code, HSE06+SOC single point with band energies (32 atoms, 4 k-points, bands at 3 k-points): 6.4 min on 16 vCPUs (AMD EPYC)"}]}, "without_a_value": [{"methods": ["AM05 in VASP"], "why": "It ran, and gave no value of this that we count. Its report says: Elemental Cl couldn't be calculated in AM05, so there is no formation energy."}, {"methods": ["r²SCAN in ABINIT"], "why": "It gave no result. Our own script stopped ABINIT's run of band energies, because its log had been silent for 30 minutes. But ABINIT logs only the first k-point of such a run, so it was probably still working. That is listed as an error, though the stop was ours."}, {"methods": ["SCAN in VASP"], "why": "Our set-up doesn't run it."}, {"methods": ["r²SCAN-L in VASP"], "why": "Our set-up doesn't run it."}, {"methods": ["OFR2 in VASP"], "why": "Our set-up doesn't run it."}], "notes_on_the_results": {"notes": ["The starting structure is a guess, made by putting other elements into another crystal's structure, and relaxing or resizing it with learned potentials, with 32 atoms in the primitive cell."], "notes_on_several_methods": [{"methods": ["BLYP", "revPBE", "RPBE", "B3LYP"], "note": "Its relaxed structure has space group Pbam."}]}}